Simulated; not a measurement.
{"subject": "Diffusion of Hf along the coincidence interface of Rh(111) with O-terminated α-quartz SiO2(0001)", "series": ["Solutes and the host's own atoms diffusing along the coincidence interface of Rh(111) with O-terminated α-quartz SiO2(0001), in which the moving element changes", "Diffusion of Hf along interfaces of Rh (fcc), in which the liner or cap changes"], "method": "Plane-wave PAW r²SCAN, at a cutoff of 540 eV, with no spin–orbit coupling, zero-point energy, tunnelling or entropy. The periodic cell has 160 sites and one defect, 9.7 Å from its images. Its size is fixed, as are the atoms at its second interface, 14.8 Å away through the Rh and 11.1 Å on the other side. The perfect crystal's cell has 108 sites, and meshes that are about as dense. A learned potential proposed the defect's forms and the hops between them, some of several atoms at once, from 4.5 Å into the Rh, where heights are negative, to 1.0 Å beyond the interface. The guest wasn't tried on the sites of the SiO2 or inside that, where it may lie lower. An optimiser of ours then relaxed on r²SCAN's forces the forms that might be lowest, and the forms and saddles of the lowest routes, aiming at 0.03 eV/Å, on 6 k-points and with a Gaussian smearing of 0.25 eV. Those runs had no spin. It passed by those of the host's hops that the potential, corrected by the case's DFT results, put about 0.3 eV or more under their route's top. Hops in which atoms pass from site to site in a ring round the cell were left out. Each relaxed hop was traced from end to end, in steps that move no atom by more than about 1 Å, so a short one may have no points but its ends and its top. No frequencies were calculated. Each energy is a single point on 28 k-points, with a search for lower electronic states, extrapolated from a smearing of 0.15 eV. There the program solves a few k-points and interpolates to the rest, and the search's trials take a coarser mesh. The other methods are such single points on r²SCAN's deciding structures, on 28 k-points, scaled to their own volume of Rh: PBEsol (510 eV, lengths × 0.9943) and RPBE (510 eV, lengths × 1.0142). Lengths, charges and moments are r²SCAN's. A route is a chain of hops that carries Hf on without end, at least partly along the named direction, and its migration barrier is its highest point over that defect's lowest form. A guest and its vacancy or extra atom travel together, within about half the cell's width, so routes on which they part are left out. Each activation energy counts from the lowest state in its own cell, so where the interface binds the mover it can have a higher one than the crystal and still carry more. An activation energy adds the cost of forming that defect from the lowest state of Hf in the same cell, with the host's atoms taken from or given to the perfect crystal.", "known_errors": "In random cases without a gap, a second search, twice as hard and on another potential, changed the easiest direction's value by 0.03 eV on average (2% of the mean value), and by over 0.1 eV in 4 of 32, and the other direction's by 0.02 eV on average (1% of the mean value), and by over 0.1 eV in 3 of 32. In tests, mostly of metals' grain boundaries, a new search in a cell of about twice the area changed the easiest direction's value by 0.15 eV on average (8% of the mean value), and by over 0.1 eV in 7 of 12, and the other direction's by 0.13 eV on average (6% of the mean value), and by over 0.1 eV in 3 of 11. One ordered boundary or interface at 0 K isn't a real one, which is more disordered and has many routes.", "lab_check": "This sort missed its lab check, of activation energies along wires' interfaces. Differences between liners or caps were off by 0.39 eV, or 128% of their measured size. Real liners and caps are often amorphous, and ours are crystals.", "clean_interface": {"method": "r²SCAN", "surface_cells_of_wire_and_partner": [13, 4], "angle_between_their_shortest_lattice_vectors_deg": 13.9, "wire_strain_percent": 0, "partner_principal_strains_percent": [-1.5, -1.5], "wire_thickness_A": 14.8, "partner_thickness_A": 11.1, "wire_atoms_in_a_full_layer": 13, "wire_atoms_added_at_the_interface": 1, "wires_outer_layers": [{"atoms": 1, "spacing_from_the_partners_first_layer_A": -0.61}, {"atoms": 13, "spacing_from_the_partners_first_layer_A": 1.71}], "pairs_across_the_interface": {"Rh-O": {"shortest_A": 1.97, "within_2.5_A": {"pairs_per_nm2": 20.9, "mean_A": 2.13}}, "Rh-Si": {"shortest_A": 2.73, "within_3.04_A": {"pairs_per_nm2": 3.7, "mean_A": 2.9}}}, "work_of_parting_one_layer_within_the_wire_J_m2": 4.72, "found_by": "learned potentials' searches over translations and the number of the wire's atoms, with the lowest forms relaxed in r²SCAN. The orientation and termination were chosen, and the interface was kept sharp."}, "doubts": ["Some of these results are doubtful; see the notes after them."], "in_the_perfect_crystal": [{"defect": "Hf on a site", "searched": {"PET-MAD": {"starts": 5, "forms": 1}, "r²SCAN": {"forms": 1}}, "forms": [{"form": "A", "Hf": {"neighbours_A": {"Rh": [2.71, 2.71, 2.71, 2.71, 2.72, 2.72, 2.72, 2.72, 2.72, 2.72, 2.72, 2.72]}, "next_atom_beyond_those_A": 3.79, "Voronoi_volume_A3": 14.2, "from_the_nearest_Rh_site_A": 0.0, "Bader_charge_e": 1.77}, "over_the_lowest_form_eV": {"r²SCAN": 0.0}}], "lowest_form_over_the_lowest_state_of_Hf_here_eV": {"r²SCAN": 0.0, "PBEsol": 0.0, "RPBE": 0.0}}, {"defect": "Hf in place of Rh, with one Rh vacancy", "searched": {"PET-MAD": {"starts": 20, "forms": 5, "paths": 14}, "r²SCAN": {"forms": 3, "paths": 2, "further_tops_looked_at": 1}}, "forms": [{"form": "A", "Hf": {"neighbours_A": {"Rh": [2.7, 2.7, 2.7, 2.7, 2.72, 2.72, 2.73, 2.73, 2.73, 2.73, 2.74, 2.77]}, "next_atom_beyond_those_A": 3.75, "Voronoi_volume_A3": 14.3, "from_the_nearest_Rh_site_A": 0.05, "Bader_charge_e": 1.78}, "emptiest_Rh_site_before_it_was_emptied": {"neighbours_A": {"Rh": [2.69, 2.69, 2.69, 2.69, 2.69, 2.69, 2.69, 2.69, 2.69, 2.69, 2.69, 2.69]}, "next_atom_beyond_those_A": 3.8, "Voronoi_volume_A3": 13.7}, "nearest_atom_to_that_site_now_A": 2.58, "Hf_to_that_A": 5.32, "over_the_lowest_form_eV": {"r²SCAN": 0.0}}, {"form": "B", "Hf": {"neighbours_A": {"Rh": [2.66, 2.66, 2.66, 2.66, 2.71, 2.71, 2.77, 2.77, 2.77, 2.77, 2.83]}, "next_atom_beyond_those_A": 3.64, "Voronoi_volume_A3": 15.5, "from_the_nearest_Rh_site_A": 0.15, "Bader_charge_e": 1.78}, "emptiest_Rh_site_before_it_was_emptied": {"neighbours_A": {"Rh": [2.69, 2.69, 2.69, 2.69, 2.69, 2.69, 2.69, 2.69, 2.69, 2.69, 2.69, 2.69]}, "next_atom_beyond_those_A": 3.8, "Voronoi_volume_A3": 13.7}, "nearest_atom_to_that_site_now_A": 2.54, "Hf_to_that_A": 2.54, "over_the_lowest_form_eV": {"r²SCAN": 0.06}}, {"form": "C", "Hf": {"neighbours_A": {"Rh": [2.71, 2.71, 2.71, 2.71, 2.71, 2.72, 2.72, 2.72, 2.72, 2.72, 2.73, 2.74]}, "next_atom_beyond_those_A": 3.78, "Voronoi_volume_A3": 14.2, "from_the_nearest_Rh_site_A": 0.01, "Bader_charge_e": 1.77}, "emptiest_Rh_site_before_it_was_emptied": {"neighbours_A": {"Rh": [2.69, 2.69, 2.69, 2.69, 2.69, 2.69, 2.69, 2.69, 2.69, 2.69, 2.69, 2.69]}, "next_atom_beyond_those_A": 3.8, "Voronoi_volume_A3": 13.7}, "nearest_atom_to_that_site_now_A": 2.63, "Hf_to_that_A": 4.65, "over_the_lowest_form_eV": {"r²SCAN": 0.19}}], "lowest_form_over_the_lowest_state_of_Hf_here_eV": {"r²SCAN": 1.66, "PBEsol": 1.91, "RPBE": 1.57}, "main_hops": [{"hop": 1, "between_forms": ["B", "B"], "atoms_that_move_A": [["Hf", 2.39]], "Hf_at_the_top": {"neighbours_A": {"Rh": [2.49, 2.49, 2.49, 2.49, 2.95, 2.95, 2.95, 2.96]}, "next_atom_beyond_those_A": 3.52, "Voronoi_volume_A3": 17.6, "Bader_charge_e": 1.79}, "top_over_its_two_ends_eV": {"r²SCAN": [1.15, 1.15]}, "top_over_the_lowest_form_eV": {"r²SCAN": 1.21}}, {"hop": 2, "between_forms": ["B", "C"], "atoms_that_move_A": [["Rh", 2.59]], "Rh_at_the_top": {"neighbours_A": {"Rh": [2.46, 2.46, 2.47, 2.48]}, "next_atom_beyond_those_A": 2.86, "Voronoi_volume_A3": 17.2, "Bader_charge_e": 0.03}, "top_over_its_two_ends_eV": {"r²SCAN": [1.82, 1.69]}, "top_over_the_lowest_form_eV": {"r²SCAN": 1.88}}], "lowest_route_in_any_direction": {"hops_in_a_repeat": 7, "repeat_A": 2.69, "highest_hop": 2, "migration_barrier_eV": {"r²SCAN": 1.88, "PBEsol": 1.96, "RPBE": 1.71}}}, {"defect": "Hf as an interstitial, or on a site beside an interstitial Rh atom", "not_calculated": "The learned potential put this defect's forms, and any routes that it found, over 1 eV above another's."}], "at_the_interface": [{"defect": "Hf on a site", "searched": {"PET-MAD": {"starts": 42, "forms": 27}, "r²SCAN": {"forms": 4}}, "forms": [{"form": "A", "Hf": {"height_A": 1.35, "neighbours_A": {"O": [1.95, 2.04, 2.07]}, "next_atom_beyond_those_A": 2.33, "Voronoi_volume_A3": 11.6, "from_the_nearest_Rh_site_A": 0.67, "Bader_charge_e": 2.46}, "host_atoms_well_off_their_sites": 4, "over_the_lowest_form_eV": {"r²SCAN": 0.0}}], "lowest_form_over_the_lowest_state_of_Hf_here_eV": {"r²SCAN": 0.0, "PBEsol": 0.0, "RPBE": 0.0}}, {"defect": "Hf in place of Rh, with one Rh vacancy", "searched": {"PET-MAD": {"starts": 292, "forms": 318, "paths": 279}, "r²SCAN": {"forms": 28, "paths": 16, "further_tops_looked_at": 4}}, "forms": [{"form": "A", "Hf": {"height_A": 0.17, "neighbours_A": {"O": [2.05, 2.08, 2.12, 2.18]}, "next_atom_beyond_those_A": 2.72, "Voronoi_volume_A3": 12.8, "from_the_nearest_Rh_site_A": 1.25, "Bader_charge_e": 2.38}, "emptiest_Rh_site_before_it_was_emptied": {"height_A": 1.38, "neighbours_A": {"O": [1.97, 2.06, 2.07, 2.1]}, "next_atom_beyond_those_A": 2.46, "Voronoi_volume_A3": 12.4}, "nearest_atom_to_that_site_now_A": 1.85, "Hf_to_that_A": 4.55, "host_atoms_well_off_their_sites": 1, "over_the_lowest_form_eV": {"r²SCAN": 0.0}}, {"form": "B", "Hf": {"height_A": -0.34, "neighbours_A": {"O": [1.98, 2.05, 2.28]}, "next_atom_beyond_those_A": 2.6, "Voronoi_volume_A3": 13.6, "from_the_nearest_Rh_site_A": 0.87, "Bader_charge_e": 2.3}, "emptiest_Rh_site_before_it_was_emptied": {"height_A": -1.01, "neighbours_A": {"O": [2.04]}, "next_atom_beyond_those_A": 2.59, "Voronoi_volume_A3": 13.3}, "nearest_atom_to_that_site_now_A": 1.93, "Hf_to_that_A": 2.3, "host_atoms_well_off_their_sites": 1, "over_the_lowest_form_eV": {"r²SCAN": 1.28}}, {"form": "C", "Hf": {"height_A": -0.4, "neighbours_A": {"O": [1.97, 2.06]}, "next_atom_beyond_those_A": 2.67, "Voronoi_volume_A3": 14.8, "from_the_nearest_Rh_site_A": 0.69, "Bader_charge_e": 2.17}, "emptiest_Rh_site_before_it_was_emptied": {"height_A": -0.93, "neighbours_A": {"O": [2.0]}, "next_atom_beyond_those_A": 2.62, "Voronoi_volume_A3": 13.0}, "nearest_atom_to_that_site_now_A": 2.12, "Hf_to_that_A": 2.3, "over_the_lowest_form_eV": {"r²SCAN": 1.31}}, {"form": "D", "Hf": {"height_A": -0.49, "neighbours_A": {"O": [2.08, 2.09]}, "next_atom_beyond_those_A": 2.66, "Voronoi_volume_A3": 15.3, "from_the_nearest_Rh_site_A": 0.48, "Bader_charge_e": 2.14}, "emptiest_Rh_site_before_it_was_emptied": {"height_A": -0.91, "neighbours_A": {"O": [2.27], "Rh": [2.61, 2.64, 2.65, 2.65, 2.69, 2.7, 2.74, 2.77, 2.79]}, "next_atom_beyond_those_A": 3.1, "Voronoi_volume_A3": 14.9}, "nearest_atom_to_that_site_now_A": 2.55, "Hf_to_that_A": 2.62, "over_the_lowest_form_eV": {"r²SCAN": 1.33}}, {"form": "E", "Hf": {"height_A": -0.61, "neighbours_A": {"O": [2.0, 2.26]}, "next_atom_beyond_those_A": 2.53, "Voronoi_volume_A3": 15.0, "from_the_nearest_Rh_site_A": 0.56, "Bader_charge_e": 2.08}, "emptiest_Rh_site_before_it_was_emptied": {"height_A": -1.0, "neighbours_A": {"O": [2.17]}, "next_atom_beyond_those_A": 2.61, "Voronoi_volume_A3": 13.4}, "nearest_atom_to_that_site_now_A": 2.17, "Hf_to_that_A": 2.55, "over_the_lowest_form_eV": {"r²SCAN": 2.31}}], "main_hops": [{"hop": 1, "between_forms": ["B", "E"], "atoms_that_move_A": [["Hf", 2.0], ["O", 0.93], ["O", 0.83]], "Hf_at_the_top": {"height_A": -0.48, "neighbours_A": {"O": [1.95, 2.19]}, "next_atom_beyond_those_A": 2.48, "Voronoi_volume_A3": 15.4, "Bader_charge_e": 2.21}, "top_over_its_two_ends_eV": {"r²SCAN": [1.61, 0.59]}, "top_over_the_lowest_form_eV": {"r²SCAN": 2.89}}, {"hop": 2, "between_forms": ["C", "D"], "atoms_that_move_A": [["Rh", 2.84]], "Rh_at_the_top": {"height_A": -1.14, "neighbours_A": {"O": [2.14], "Rh": [2.33, 2.53, 2.79], "Hf": [2.64]}, "next_atom_beyond_those_A": 2.91, "Voronoi_volume_A3": 17.1, "Bader_charge_e": 0.05}, "top_over_its_two_ends_eV": {"r²SCAN": [1.64, 1.62]}, "top_over_the_lowest_form_eV": {"r²SCAN": 2.95}}], "lowest_route_along_[-101]": {"hops_in_a_repeat": 20, "repeat_A": {"[-101]": 9.41, "[1-21]": 2.33}, "highest_hop": 2, "migration_barrier_eV": {"r²SCAN": 2.95, "PBEsol": 3.6, "RPBE": 3.21}}, "lowest_route_along_[1-21]": {"hops_in_a_repeat": 20, "repeat_A": {"[-101]": 9.41, "[1-21]": 2.33}, "highest_hop": 2, "migration_barrier_eV": {"r²SCAN": 2.95, "PBEsol": 3.6, "RPBE": 3.21}}}, {"defect": "Hf as an interstitial, or on a site beside an interstitial Rh atom", "searched": {"PET-MAD": {"starts": 313, "forms": 95, "paths": 118}, "r²SCAN": {"forms": 11, "paths": 6, "further_tops_looked_at": 4}}, "forms": [{"form": "A", "Hf": {"height_A": 1.18, "neighbours_A": {"O": [1.94, 2.04, 2.1, 2.22], "Rh": [2.42]}, "next_atom_beyond_those_A": 2.88, "Voronoi_volume_A3": 12.4, "from_the_nearest_Rh_site_A": 0.24, "Bader_charge_e": 2.4}, "Rh_atom_farthest_off_a_site": {"height_A": 1.0, "neighbours_A": {"O": [1.99, 2.01, 2.22]}, "next_atom_beyond_those_A": 2.45, "Voronoi_volume_A3": 13.0, "from_the_nearest_Rh_site_A": 2.26}, "Hf_to_that_A": 4.11, "host_atoms_well_off_their_sites": 3, "over_the_lowest_form_eV": {"r²SCAN": 0.0}}, {"form": "B", "Hf": {"height_A": 1.1, "neighbours_A": {"O": [1.94, 2.02, 2.08, 2.2]}, "next_atom_beyond_those_A": 2.46, "Voronoi_volume_A3": 11.8, "from_the_nearest_Rh_site_A": 2.27, "Bader_charge_e": 2.36}, "host_atoms_well_off_their_sites": 4, "over_the_lowest_form_eV": {"r²SCAN": 0.43}}, {"form": "C", "Hf": {"height_A": 0.99, "neighbours_A": {"O": [1.97, 2.1, 2.22, 2.25]}, "next_atom_beyond_those_A": 2.49, "Voronoi_volume_A3": 11.8, "from_the_nearest_Rh_site_A": 2.22, "Bader_charge_e": 2.3, "moment_muB": -0.0}, "host_atoms_well_off_their_sites": 1, "over_the_lowest_form_eV": {"r²SCAN": 1.49}}], "main_hops": [{"hop": 1, "between_forms": ["C", "B"], "atoms_that_move_A": [["Hf", 3.77], ["O", 0.88]], "Hf_at_the_top": {"height_A": 1.0, "neighbours_A": {"O": [2.01, 2.02]}, "next_atom_beyond_those_A": 2.4, "Voronoi_volume_A3": 13.0, "Bader_charge_e": 2.24}, "top_over_its_two_ends_eV": {"r²SCAN": [0.68, 1.73]}}], "lowest_route_along_[-101]": {"hops_in_a_repeat": 7, "repeat_A": {"[-101]": 6.72, "[1-21]": 6.98}, "highest_hop": 1}, "lowest_route_along_[1-21]": {"hops_in_a_repeat": 7, "repeat_A": {"[-101]": 6.72, "[1-21]": 6.98}, "highest_hop": 1}}], "result": {"in the perfect crystal": {"carried_in_r²SCAN_by": "Hf in place of Rh, with one Rh vacancy", "activation_energy_eV": {"r²SCAN": 3.54, "PBEsol": 3.87, "RPBE": 3.28}}, "along [-101]": {"carried_in_r²SCAN_by": "Hf as an interstitial, or on a site beside an interstitial Rh atom", "activation_energy_eV": {"r²SCAN": 3.27, "PBEsol": 3.45, "RPBE": 3.35}}, "along [1-21]": {"carried_in_r²SCAN_by": "Hf as an interstitial, or on a site beside an interstitial Rh atom", "activation_energy_eV": {"r²SCAN": 3.27, "PBEsol": 3.45, "RPBE": 3.35}}, "segregation_energy_eV_negative_if_bound": {"r²SCAN": -3.63, "PBEsol": -3.53, "RPBE": -3.59}, "easiest_top_over_the_lowest_state_in_the_perfect_crystal_eV": {"r²SCAN": -0.36, "PBEsol": -0.07, "RPBE": -0.24}, "easiest_direction_less_the_perfect_crystal_eV": {"r²SCAN": -0.27, "PBEsol": -0.42, "RPBE": 0.07}, "agreement": "The methods disagree on the sign. In r²SCAN and PBEsol the activation energy is lower along the interface. In RPBE the activation energy is higher along the interface. They span 0.49 eV, or 117% of the largest.", "with_the_segregation_energy_counted": {"about": "That difference plus the segregation energy is the change in the activation energy of the flux of Hf, while it's dilute and in equilibrium with the perfect crystal. A strongly bound one soon fills its sites, and then gains less.", "easiest_direction_less_the_perfect_crystal_eV": {"r²SCAN": -3.9, "PBEsol": -3.94, "RPBE": -3.52}, "agreement": "The methods agree on the sign. In r²SCAN, PBEsol and RPBE that flux has a lower activation energy along the interface. They span 0.42 eV, or 11% of the largest."}, "log10_rates": {"about": "The common logarithm of (kT/h) exp(−E/kT), per second, with that activation energy as E. The prefactor is assumed, and entropies and correlation are left out, so it may be off by a few powers of ten.", "at_100_C": {"easiest direction": {"r²SCAN": -31.3, "PBEsol": -33.7, "RPBE": -32.4, "spread": 2.4}, "perfect crystal": {"r²SCAN": -34.9, "PBEsol": -39.4, "RPBE": -31.4, "spread": 8.0}}, "at_400_C": {"easiest direction": {"r²SCAN": -11.3, "PBEsol": -12.7, "RPBE": -11.9, "spread": 1.4}, "perfect crystal": {"r²SCAN": -13.4, "PBEsol": -15.8, "RPBE": -11.4, "spread": 4.4}}}}, "structures": {"of": "Hf as an interstitial, or on a site beside an interstitial Rh atom, at the interface, relaxed in r²SCAN", "cell_A": [[9.4058, 2.3273, 0.0], [-6.7184, 6.982, 0.0], [1.2485, 0.1723, 25.9086]], "interface_at_z_A": 12.95, "symbols": "Si Si Si Si O O O O O O O O Rh Rh Rh Rh Rh Rh Rh Rh Rh Rh Rh Rh Rh O O O O O O O O Si Si Si Si O O O O O O O O Si Si Si Si O O O O O O O O Si Si Si Si O O O O O O O O Si Si Si Si O O O O O O O O Rh Rh Rh Rh Rh Rh Rh Rh Rh Rh Rh Rh Rh Rh Rh Rh Rh Rh Rh Rh Rh Rh Rh Rh Rh Rh Rh Rh Rh Rh Rh Rh Rh Rh Rh Rh Rh Rh Rh Rh Rh Rh Rh Rh Rh Rh Rh Rh Rh Rh Rh Rh Rh Rh Rh Rh Rh Rh Rh Rh Rh Rh Rh Rh Rh Rh Rh Rh Rh Rh Rh Rh Rh Rh Rh Rh Rh Rh Rh Hf", "lowest_form_A": [[6.76, 2.8, 22.11], [3.54, 5.82, 22.06], [2.09, 1.31, 22.21], [-1.37, 5.14, 22.06], [6.55, 1.61, 23.21], [3.37, 4.38, 22.75], [-4.51, 6.91, 23.08], [-1.42, 3.8, 22.94], [-1.53, 6.42, 23.09], [1.36, 2.38, 23.24], [3.61, 6.9, 23.31], [6.4, 4.16, 22.87], [-2.98, 6.44, 24.56], [2.43, 1.87, 24.94], [1.06, 4.14, 24.84], [-0.33, 6.39, 24.82], [5.12, 1.81, 24.82], [3.71, 4.15, 24.73], [2.33, 6.46, 24.86], [1.05, 8.77, 24.84], [6.4, 4.16, 24.82], [5.03, 6.44, 24.83], [3.72, 8.83, 24.82], [-0.25, 1.8, 24.83], [-1.66, 4.07, 24.86], [5.72, 1.42, 14.4], [1.81, 3.94, 14.13], [9.35, 1.55, 14.05], [5.69, 5.85, 13.78], [0.48, 6.22, 14.13], [4.15, 3.22, 13.54], [-3.57, 6.1, 14.34], [8.0, 3.9, 14.07], [1.44, 5.25, 14.99], [4.62, 2.51, 14.89], [-3.48, 4.59, 14.93], [8.86, 2.78, 14.92], [5.44, 3.37, 15.98], [2.8, 5.97, 15.41], [0.74, 1.38, 15.54], [-1.83, 4.77, 15.43], [0.58, 4.87, 16.33], [3.41, 1.67, 15.6], [5.18, 6.52, 16.29], [7.98, 2.41, 16.21], [6.56, 2.63, 16.91], [3.67, 6.15, 16.75], [2.07, 1.47, 16.49], [-0.93, 4.63, 16.82], [-0.7, 8.14, 17.3], [3.58, 4.82, 17.63], [-4.65, 7.1, 17.37], [-1.18, 3.16, 17.39], [-1.4, 5.74, 17.88], [1.97, 2.71, 17.5], [3.11, 7.38, 17.62], [6.7, 3.53, 18.23], [-0.96, 7.16, 18.55], [2.62, 3.82, 18.48], [3.81, 8.6, 18.41], [7.35, 4.93, 18.65], [-2.16, 7.75, 19.43], [1.41, 4.61, 19.18], [9.32, 2.49, 19.01], [6.2, 5.98, 18.98], [0.38, 6.98, 19.43], [3.56, 3.17, 19.6], [4.74, 8.06, 19.6], [-1.07, 2.4, 19.92], [1.07, 5.77, 20.25], [4.37, 2.05, 20.41], [5.68, 6.9, 20.2], [9.11, 3.37, 20.36], [5.82, 2.6, 20.82], [2.39, 6.29, 21.01], [1.2, 1.33, 20.87], [-2.48, 5.28, 20.91], [0.07, 5.2, 21.35], [3.58, 1.64, 21.74], [4.91, 5.96, 21.23], [8.28, 2.66, 21.54], [-2.93, 5.53, 1.04], [2.5, 0.87, 1.03], [1.15, 3.21, 1.1], [-0.22, 5.52, 1.02], [-1.55, 7.84, 1.1], [3.82, 3.2, 1.02], [2.47, 5.52, 1.1], [1.15, 7.87, 1.04], [6.52, 3.22, 1.03], [5.14, 5.53, 1.04], [3.84, 7.86, 1.04], [-0.2, 0.86, 1.09], [-1.57, 3.2, 1.09], [-1.57, 4.73, 3.25], [-2.89, 7.06, 3.26], [2.48, 2.41, 3.23], [1.12, 4.74, 3.25], [-0.22, 7.06, 3.24], [5.16, 2.41, 3.25], [3.82, 4.74, 3.24], [2.47, 7.06, 3.26], [7.84, 2.4, 3.22], [6.51, 4.73, 3.25], [-4.25, 4.75, 3.21], [-5.59, 7.06, 3.23], [-0.21, 2.41, 3.25], [-0.22, 3.97, 5.42], [-1.56, 6.29, 5.43], [3.81, 1.64, 5.44], [2.47, 3.96, 5.42], [1.13, 6.3, 5.43], [6.5, 1.64, 5.43], [5.16, 3.96, 5.43], [3.81, 6.29, 5.43], [2.47, 8.62, 5.43], [7.84, 3.96, 5.43], [-2.92, 3.96, 5.42], [-4.26, 6.29, 5.43], [1.12, 1.64, 5.43], [1.11, 3.2, 7.61], [-0.22, 5.54, 7.59], [-1.58, 7.85, 7.63], [3.8, 3.2, 7.62], [2.47, 5.52, 7.64], [1.14, 7.85, 7.62], [6.5, 3.19, 7.63], [5.15, 5.53, 7.61], [3.8, 7.84, 7.63], [-0.22, 0.86, 7.63], [-1.56, 3.18, 7.59], [-2.92, 5.52, 7.6], [2.44, 0.87, 7.61], [2.43, 2.44, 9.79], [1.11, 4.75, 9.8], [-0.21, 7.09, 9.74], [5.14, 2.42, 9.77], [3.78, 4.75, 9.81], [2.45, 7.07, 9.87], [7.84, 2.4, 9.85], [6.48, 4.71, 9.81], [5.14, 7.08, 9.79], [-5.61, 7.06, 9.86], [-0.25, 2.4, 9.77], [-1.62, 4.68, 9.72], [-2.97, 7.12, 9.77], [3.8, 1.66, 11.94], [2.39, 4.03, 12.0], [1.07, 6.32, 12.0], [6.47, 1.63, 11.96], [5.18, 3.96, 11.9], [3.81, 6.32, 11.96], [2.49, 8.61, 12.04], [7.82, 3.94, 12.01], [-2.92, 3.95, 11.94], [-4.24, 6.33, 12.04], [1.13, 1.66, 11.94], [-0.28, 4.03, 11.87], [-1.6, 6.27, 11.74], [0.17, 2.82, 13.95], [-1.53, 6.56, 14.14]], "top_of_the_easiest_route_A": [[6.76, 2.8, 22.11], [3.54, 5.82, 22.06], [2.09, 1.31, 22.21], [-1.37, 5.14, 22.06], [6.55, 1.61, 23.21], [3.37, 4.38, 22.75], [-4.51, 6.91, 23.08], [-1.42, 3.8, 22.94], [-1.53, 6.42, 23.09], [1.36, 2.38, 23.24], [3.61, 6.9, 23.31], [6.4, 4.16, 22.87], [-2.98, 6.44, 24.56], [2.43, 1.87, 24.94], [1.06, 4.14, 24.84], [-0.33, 6.39, 24.82], [5.12, 1.81, 24.82], [3.71, 4.15, 24.73], [2.33, 6.46, 24.86], [1.05, 8.77, 24.84], [6.4, 4.16, 24.82], [5.03, 6.44, 24.83], [3.72, 8.83, 24.82], [-0.25, 1.8, 24.83], [-1.66, 4.07, 24.86], [4.47, 1.55, 13.8], [0.89, 4.99, 13.58], [9.46, 1.78, 13.97], [6.41, 6.12, 14.07], [0.01, 7.27, 14.66], [3.33, 3.72, 14.62], [-3.93, 6.27, 14.28], [7.97, 4.01, 13.98], [0.84, 5.92, 14.92], [4.1, 2.41, 15.13], [-3.57, 4.92, 15.08], [8.95, 3.05, 14.82], [5.54, 3.04, 15.65], [2.34, 6.27, 15.41], [0.82, 1.56, 15.46], [-2.3, 5.29, 16.02], [0.27, 5.0, 16.15], [3.38, 1.54, 16.25], [4.77, 6.3, 15.9], [8.14, 2.54, 16.15], [6.67, 2.55, 16.76], [3.3, 6.07, 16.66], [1.82, 1.42, 16.7], [-1.07, 4.8, 16.99], [-0.48, 8.09, 17.33], [3.29, 4.6, 17.31], [-4.99, 6.92, 17.34], [-1.26, 3.26, 17.38], [-1.24, 5.76, 18.26], [1.64, 2.57, 17.83], [3.05, 7.12, 17.83], [6.57, 3.6, 17.99], [-0.89, 7.29, 18.66], [2.46, 3.81, 18.48], [3.66, 8.44, 18.51], [7.27, 4.92, 18.57], [-2.18, 7.96, 19.34], [1.37, 4.81, 19.12], [9.18, 2.33, 19.11], [6.13, 5.97, 18.96], [0.36, 7.2, 19.68], [3.5, 3.35, 19.61], [4.71, 8.06, 19.65], [-1.17, 2.3, 19.84], [1.05, 5.87, 20.3], [4.33, 2.2, 20.38], [5.67, 6.89, 20.21], [9.07, 3.34, 20.37], [5.8, 2.7, 20.81], [2.39, 6.32, 21.04], [1.16, 1.33, 20.87], [-2.48, 5.28, 20.91], [0.08, 5.19, 21.36], [3.56, 1.69, 21.69], [4.92, 5.94, 21.24], [8.29, 2.67, 21.6], [-2.91, 5.52, 1.04], [2.52, 0.86, 1.03], [1.17, 3.2, 1.1], [-0.21, 5.51, 1.02], [-1.53, 7.83, 1.1], [3.83, 3.2, 1.02], [2.49, 5.51, 1.1], [1.17, 7.86, 1.04], [6.53, 3.21, 1.03], [5.15, 5.52, 1.04], [3.86, 7.85, 1.05], [-0.18, 0.85, 1.1], [-1.55, 3.19, 1.09], [-1.53, 4.71, 3.25], [-2.86, 7.04, 3.26], [2.52, 2.39, 3.23], [1.17, 4.73, 3.24], [-0.18, 7.04, 3.24], [5.2, 2.39, 3.25], [3.86, 4.71, 3.24], [2.51, 7.04, 3.26], [7.88, 2.39, 3.23], [6.55, 4.71, 3.24], [-4.21, 4.73, 3.22], [-5.55, 7.04, 3.23], [-0.17, 2.39, 3.25], [-0.17, 3.94, 5.42], [-1.51, 6.26, 5.44], [3.86, 1.61, 5.43], [2.52, 3.93, 5.42], [1.18, 6.27, 5.43], [6.56, 1.61, 5.43], [5.21, 3.94, 5.42], [3.87, 6.26, 5.43], [2.53, 8.59, 5.43], [7.91, 3.94, 5.43], [-2.86, 3.94, 5.42], [-4.2, 6.26, 5.43], [1.18, 1.6, 5.43], [1.18, 3.16, 7.6], [-0.14, 5.49, 7.61], [-1.5, 7.79, 7.6], [3.87, 3.16, 7.61], [2.54, 5.48, 7.61], [1.19, 7.82, 7.62], [6.57, 3.16, 7.61], [5.22, 5.49, 7.6], [3.88, 7.82, 7.62], [-0.15, 0.83, 7.62], [-1.48, 3.16, 7.62], [-2.84, 5.47, 7.63], [2.53, 0.83, 7.63], [2.56, 2.37, 9.79], [1.22, 4.7, 9.76], [-0.13, 7.02, 9.81], [5.24, 2.32, 9.7], [3.89, 4.72, 9.76], [2.52, 7.05, 9.8], [7.92, 2.39, 9.83], [6.62, 4.73, 9.76], [5.23, 7.03, 9.81], [-5.52, 7.01, 9.84], [-0.14, 2.39, 9.83], [-1.48, 4.71, 9.82], [-2.84, 7.01, 9.8], [3.91, 1.63, 11.87], [2.58, 3.9, 11.95], [1.24, 6.22, 11.93], [6.6, 1.59, 11.94], [5.31, 3.86, 11.79], [3.9, 6.26, 11.96], [7.96, 3.95, 11.99], [-2.8, 3.95, 11.96], [-4.19, 6.24, 12.06], [1.24, 1.6, 11.92], [-0.08, 3.94, 11.98], [-1.51, 6.28, 11.97], [-1.9, 6.74, 14.44], [2.57, 8.57, 12.01], [4.88, 4.81, 13.96]]}, "notes_on_the_results": {"doubts": ["For Hf in place of Rh, with one Rh vacancy, at the interface: in its lowest form the two sides have sheared by 0.5 Å, which one defect couldn't do to a wide interface, so its energy depends on the cell's coverage.", "For Hf in place of Rh, with one Rh vacancy, at the interface: the host can rebuild around it into a structure that is 0.15 eV lower in r²SCAN, at the relaxations' settings. That was set aside, so its forms here are only metastable, and a route through rebuilt ones might have a lower top.", "For Hf as an interstitial, or on a site beside an interstitial Rh atom, at the interface: the host can rebuild around it into a structure that is 0.51 eV lower in r²SCAN, at the relaxations' settings. That was set aside, so its forms here are only metastable, and a route through rebuilt ones might have a lower top."]}, "run_times": ["search for forms and paths on the learned potential PET-MAD, 25 runs (107 to 161 atoms): 1 to 3,652 s each on 8 vCPUs (AMD EPYC, AMD EPYC 9755, Intel Xeon).", "search for forms and paths on the learned potential PET-MAD, 4 runs (159 to 161 atoms): 21 to 9,850 s each on 16 vCPUs (AMD EPYC, AMD EPYC 9755).", "force constants on the learned potential PET-MAD, from which DFT's optimiser starts, 23 runs (159 to 161 atoms): 52 to 235 s each on 8 vCPUs (AMD EPYC, AMD EPYC 9755, Intel Xeon).", "r²SCAN relaxations of forms, paths and saddles in the DFT code, 28 runs (159 to 161 atoms): 15 to 306 s each on one H100.", "r²SCAN single point, with a search for lower electronic states, in the DFT code, 19 runs (107 to 161 atoms): 40 to 86 s each on one H100.", "PBEsol stresses of the perfect crystal, for its lattice, in the DFT code (1 atoms): 6 s on 16 vCPUs (AMD EPYC).", "PBEsol single point, with a search for lower electronic states, in the DFT code, 12 runs (107 to 161 atoms): 22 to 33 s each on one H100.", "RPBE stresses of the perfect crystal, for its lattice, in the DFT code (1 atoms): 5 s on 16 vCPUs (AMD EPYC).", "RPBE single point, with a search for lower electronic states, in the DFT code, 11 runs (107 to 161 atoms): 24 to 36 s each on one H100.", "RPBE single point, with a search for lower electronic states, in the DFT code (160 atoms): 27 s on one H200.", "r²SCAN relaxations of forms, paths and saddles in the DFT code, 6 runs (107 to 108 atoms): 202 to 936 s each on 8 vCPUs (AMD EPYC, AMD EPYC 9755).", "r²SCAN single point, with a search for lower electronic states, in the DFT code (108 atoms): 37 s on one H200."]}